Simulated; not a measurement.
{"material": "Pm-3m LaZn(100) on P4/nmm BiOF(001)", "family": "metals on semiconductors and insulators", "design": {"substrate": "BiOF", "film": "LaZn", "fit": 1}, "method": "One abrupt interface between two stoichiometric slabs in vacuum, at 0 K, with the film strained to the substrate. Indices are on the axes of each space group's standard setting. Each crystal was relaxed beforehand in r²SCAN+rVV10 in VASP. The learned potential PET-MAD ranked its faces and endings, and with D3 chose the arrangement, and but for magnetic metals and some other magnets set the film's thinning and inner displacements and each slab's far face, which DFT holds as they are. r²SCAN+rVV10 in our DFT code (PAW, 480 eV, dipole correction) relaxed up to 6 Å on each side of the interface, and the same atoms of each slab alone, for up to three pairs of endings. The values are those of the pair with the highest work of separation less the cost of its two cuts, which is the potential's less what the bare slabs gain in DFT. Band edges are those of the unstrained bulk crystals in HSE06, plus any spin–orbit shift, lined up by the atoms' potentials in each slab's middle, and followed to the interface along any field there. The spin–orbit shifts of BiOF are HSE06's own, on that build. They're how far the whole zone's edges move, against the mean potential, when the coupling is turned on.", "check_against_measurements": {"summary": "The barriers were compared with published measurements on 249 pairs, whatever face was measured and with a pair's two barriers related by its measured gap, and were 0.45 eV off for electrons and 0.53 for holes (root mean square), with the largest misses on wide gaps. Their differences between two substrates under one metal beat predicting none, though for electrons only narrowly without the gaps of over 5 eV, but those between two metals on one substrate didn't: they were 0.44 eV off against 0.38, though 70% of those measured at 0.2 eV or more had the right sign. The works were compared with those of 62 pairs, mostly from liquid drops on ceramics or glass and then raised by 28% (the median by which the solid metals' calculated surface energies exceed their liquids' measured surface tensions), and were 0.76 J/m² too high on average, most of all on nitrides, SiC and diamond, and their differences were worse than predicting none (1.04 against 0.54 J/m²). The dipole is unchecked. Where two metals' barriers were calculated to differ by 0.65 eV or more, the measured difference was typically a third of that, so a ranking of metals is the calculation's, and may not hold in real contacts. The 25 electron barriers that were calculated at 0.6 eV or less, with 1.5 eV or more for holes, were 0.5 eV too low on average. About a fifth of the library was added after this comparison: most of its magnets, ordered alloys and semimetals, every crystal of over 24 atoms, and those with Pr, Nd or a noble gas. Eleven electron barriers with those metals, seven of them Cr's, were then 0.77 eV off, or 0.43 without Cr on BN, which was 2.2 eV too low. Three more were stopped unfinished.", "properties": {"electron barrier": {"bar": "missed, with an error in a change of substrate of 0.63 eV, against a bar of 0.40 and 1.31 for predicting no change", "least_change_taken_as_resolved": "0.65 eV"}, "hole barrier": {"bar": "missed, with an error in a change of substrate of 0.80 eV, against a bar of 0.40 and 1.71 for predicting no change", "least_change_taken_as_resolved": "0.8 eV"}}, "failed": {"a barrier's change between two metals on one substrate": "an error of 0.44 eV, against a bar of 0.40 and 0.38 for predicting no change", "work of separation": "an error in a change of 1.04 J/m², against a bar of 0.45 and 0.54 for predicting no change"}}, "known_limit": "Against measurements of liquid metals on crystals with a gap, this method's works of separation did worse than predicting no change. They are those of ideal, clean faces, and can be many times the measured ones, above all on diamond, SiC and nitrides.", "warnings": ["Nothing tests how far the two crystals would react in time, or whether this interface could be grown. Other faces, endings or oxygen contents can give very different values."], "caution": "Some of these results are doubtful; see the notes after them.", "substrate": {"formula": "BiOF", "space_group": "P4/nmm", "lattice_lengths_A": [3.729, 3.729, 6.179], "face": "(001)", "cells_in_the_ending": 1, "outer_planes_before_relaxing": "F, Bi at 0.8 Å, O₂ at 2.1 Å", "on_the_relaxed_bare_face": "each element's outermost atom lies at a depth of 0.0 Å for F, 0.8 Å for Bi and 2.1 Å for O", "hse06_gap_eV": 4.09, "r2scan_rvv10_gap_without_spin_orbit_coupling_eV": 3.78, "spin_orbit_coupling_included": true, "bare_ionisation_energy_eV": 7.51, "bare_electron_affinity_eV": 3.43}, "film": {"formula": "LaZn", "space_group": "Pm-3m", "lattice_lengths_A": [3.736, 3.736, 3.736], "face": "(100)", "cells_in_the_ending": 1, "outer_planes_before_relaxing": "La, Zn at 1.9 Å", "on_the_relaxed_bare_face": "each element's outermost atom lies at a depth of 0.0 Å for La and 1.7 Å for Zn", "note": "The lattice lengths are the unstrained crystal's, and the bare levels the strained film's.", "bare_work_function_eV": 2.95}, "fit": "1 cell of LaZn(100) on 1 of BiOF(001), with [001] along [100], in 13.9 Å² and 26 atoms; the film is strained by −0.2% and −0.2% in the plane and +0.3% along its normal", "values": {"electron_barrier_eV": null, "hole_barrier_eV": null, "work_of_separation_J_per_m2": 1.38, "shortest_distance_across_A": 2.41, "interface_dipole_eV": null}, "standard_errors": {"electron_barrier_eV": null, "hole_barrier_eV": null, "interface_dipole_eV": null}, "definitions": {"electron_barrier_eV": "The substrate's conduction edge less the Fermi level.", "hole_barrier_eV": "The Fermi level less the substrate's valence edge.", "work_of_separation_J_per_m2": "The energy to part the interface into two relaxed slabs, with the film still strained.", "shortest_distance_across_A": "The shortest distance between an atom of the substrate and one of the film.", "interface_dipole_eV": "How far joining raises the film's levels against the substrate's, from where a common vacuum level puts them.", "standard_errors": "Rough allowances for tied endings, a field in a slab, charge in r²SCAN's bands or a semimetal's gap on the k-mesh. They aren't statistical, and leave out the method's own error."}, "search": ["the learned potential PET-MAD, with D3's dispersion, relaxed 32 placings of 2 pairs of endings, and has a work of separation of 1.39 J/m² for this one", "BiOF ends, before relaxing and in one cell of its face, in F, Bi at 0.8 Å, O₂ at 2.1 Å", "LaZn ends, before relaxing and in one cell of its face, in La, Zn at 1.9 Å"], "other_endings": null, "bonding": "shortest distance across 2.41 Å (La–F, the film's atom first); contacts within 1.17 times their covalent radii and 0.7 Å of both atoms' shortest: La–F 7.2 per nm² at 2.41 Å", "structure": {"cell_A": [[3.729, 0.0, 0.0], [0.0, 3.729, 0.0], [0.0, 0.0, 44.8]], "symbols": "F Bi O O Bi F F Bi O O Bi F F Bi O O Bi F Zn La Zn La Zn La Zn La", "substrate_atoms": 18, "positions_from_the_learned_potential_A": [[2.0, 0.17, 6.52], [3.63, 1.75, 7.34], [3.71, 3.71, 8.65], [1.84, 1.85, 8.65], [1.82, 3.67, 9.94], [0.05, 1.94, 10.81], [1.86, 0.0, 12.69], [0.0, 1.86, 13.54], [0.0, 0.0, 14.84], [1.86, 1.86, 14.84], [1.86, 0.0, 16.14], [0.0, 1.86, 16.99], [1.78, 3.61, 18.99], [0.02, 1.89, 19.7], [3.71, 3.71, 21.05], [1.85, 1.84, 21.05], [1.85, 3.71, 22.3], [3.72, 1.83, 23.21], [1.9, 3.68, 38.28], [0.03, 1.82, 36.61], [1.9, 3.69, 34.74], [0.02, 1.83, 32.87], [1.89, 3.69, 31.0], [0.03, 1.83, 29.16], [1.89, 3.71, 27.26], [0.02, 1.85, 25.62]], "relaxed_positions_A": [[2.0, 0.17, 6.52], [3.63, 1.75, 7.34], [3.71, 3.71, 8.65], [1.84, 1.85, 8.65], [1.82, 3.67, 9.94], [0.05, 1.94, 10.81], [1.86, 0.0, 12.69], [0.0, 1.86, 13.54], [0.0, 0.0, 14.84], [1.86, 1.86, 14.84], [1.86, 0.0, 16.14], [0.0, 1.86, 16.99], [1.87, 3.73, 18.87], [-0.01, 1.84, 19.73], [3.73, 3.71, 21.03], [1.86, 1.85, 21.03], [1.86, 3.72, 22.3], [3.73, 1.85, 23.2], [1.88, 3.7, 38.47], [0.01, 1.84, 36.79], [1.88, 3.71, 34.93], [0.01, 1.85, 33.06], [1.87, 3.71, 31.18], [0.01, 1.85, 29.24], [1.87, 3.71, 27.33], [0.0, 1.84, 25.61]], "largest_force_eV_per_A": 0.073}, "notes_on_the_results": {"warnings": ["The Fermi level has reached r²SCAN's own conduction band, whose carriers hold it back, so the barriers are less sure. The edges are read just behind the relaxed atoms.", "The comparison with measurements had no search of the whole zone, and took every spin–orbit shift from r²SCAN, so it doesn't test how the edges of BiOF are found here."], "why_null": "Values of electron_barrier_eV, hole_barrier_eV, interface_dipole_eV and other_endings that aren't known to be sound are left out."}, "run_times": ["structure search with the learned potential PET-MAD and D3 (26 atoms): 153 s on 16 vCPUs (AMD EPYC).", "r²SCAN+rVV10 potentials and edges of a bulk crystal in our DFT code (6 atoms): 4 s on 16 vCPUs (AMD EPYC).", "HSE06 band edges of a bulk crystal in our DFT code (6 atoms): 6 s on 16 vCPUs (AMD EPYC).", "r²SCAN+rVV10 relaxation of a slab in our DFT code, 2 runs (18 to 26 atoms): 20 to 335 s each on 16 vCPUs (Intel Xeon).", "r²SCAN+rVV10 single point of a slab in our DFT code, 2 runs (18 to 26 atoms): 26 to 50 s each on 16 vCPUs (AMD EPYC, Intel Xeon).", "r²SCAN+rVV10 relaxation of a slab in our DFT code, 3 runs (8 to 26 atoms): 49 to 371 s each on 16 vCPUs (Intel Xeon).", "r²SCAN+rVV10 single point of a slab in our DFT code, 3 runs (8 to 26 atoms): 51 to 229 s each on 16 vCPUs (Intel Xeon).", "HSE06 band edges of BiOF, at listed points and over the zone, in our DFT code (6 atoms): 12 s on 16 vCPUs (AMD EPYC).", "HSE06 band edges of BiOF over the zone, without and with spin–orbit coupling, each started from r²SCAN, in our DFT code (6 atoms): 38 s on 16 vCPUs (Intel Xeon)."]}